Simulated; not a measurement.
{"material": "Pn-3m SiC₂N₄(111) on Pnma SrCaSi(001)", "family": "junctions of semiconductors and insulators", "design": {"substrate": "SrCaSi", "film": "SiC2N4", "fit": 1}, "method": "One abrupt interface between two stoichiometric slabs in vacuum, at 0 K, with the film strained to the substrate. Indices are on the axes of each space group's standard setting. Each crystal was relaxed beforehand in r²SCAN+rVV10 in VASP. The learned potential PET-MAD ranked its faces and endings, and with D3 chose the arrangement, and but for magnetic metals and some other magnets set the film's thinning and inner displacements and each slab's far face, which DFT holds as they are. r²SCAN+rVV10 in our DFT code (PAW, 480 eV, dipole correction) relaxed up to 6 Å on each side of the interface, and the same atoms of each slab alone, for up to three pairs of endings. The values are those of the pair with the highest work of separation less the cost of its two cuts, which is the potential's less what the bare slabs gain in DFT. Band edges are those of the unstrained bulk crystals in HSE06, plus any spin–orbit shift from r²SCAN in VASP, lined up by the atoms' potentials in each slab's middle, and followed to the interface along any field there.", "check_against_measurements": {"summary": "The valence offsets were compared with published measurements on 103 pairs, whatever face was measured, and the conduction offsets on 40, many of them derived from measured gaps. They were 0.91 and 0.93 eV off (root mean square). Half of the valence offsets were within 0.38 eV, but 19 missed by over 1 eV, and the worst by 3.9 eV. Sorted afterwards, those with a face that is said to be made neutral by a partly filled plane, or with a warning of a field, did no better than predicting no change, and those with a gap of over 6 eV were about 1.2 eV off. The work and the dipole are unchecked. About a fifth of the library was added after this comparison: most of its magnets, ordered alloys and semimetals, every crystal of over 24 atoms, and those with Pr, Nd or a noble gas.", "properties": {"valence offset": {"bar": "missed, with a mean error in a change of 0.92 eV, against a bar of 0.35 and 1.76 for predicting no change", "least_change_taken_as_resolved": "0.95 eV"}, "conduction offset": {"bar": "missed, with a mean error in a change of 0.70 eV, against a bar of 0.35 and 1.42 for predicting no change", "least_change_taken_as_resolved": "0.95 eV"}}}, "warnings": ["Nothing tests how far the two crystals would react in time, or whether this interface could be grown. Other faces, endings or oxygen contents can give very different values."], "caution": "Some of these results are doubtful; see the notes after them.", "substrate": {"formula": "SrCaSi", "space_group": "Pnma", "lattice_lengths_A": [8.066, 4.911, 9.105], "face": "(001)", "cells_in_the_ending": 1, "outer_planes_before_relaxing": "Sr, CaSi at 0.8 Å, CaSi at 2.5 Å", "on_the_relaxed_bare_face": "each element's outermost atom lies at a depth of 0.0 Å for Sr, 0.8 Å for Si and 0.8 Å for Ca", "hse06_gap_eV": 0.84, "r2scan_rvv10_gap_without_spin_orbit_coupling_eV": 0.67, "spin_orbit_coupling_included": true, "bare_ionisation_energy_eV": 2.72, "bare_electron_affinity_eV": 1.88}, "film": {"formula": "SiC2N4", "space_group": "Pn-3m", "lattice_lengths_A": [6.639, 6.639, 6.639], "face": "(111)", "cells_in_the_ending": 1, "outer_planes_before_relaxing": "SiN, N₃ at 0.8 Å, C₄ at 1.2 Å, N₃ at 1.6 Å", "on_the_relaxed_bare_face": "each element's outermost atom lies at a depth of 0.0 Å for N, 0.1 Å for C and 0.5 Å for Si", "note": "The lattice lengths are the unstrained crystal's, and the bare levels the strained film's.", "hse06_gap_eV": 5.56, "r2scan_rvv10_gap_without_spin_orbit_coupling_eV": 4.79, "spin_orbit_coupling_included": false, "bare_ionisation_energy_eV": 6.95, "bare_electron_affinity_eV": 1.39}, "fit": "1 cell of SiC₂N₄(111) on 2 of SrCaSi(001), with [10-1] along [1-10], in 79.2 Å² and 130 atoms; the film is strained by +4.6% and −0.8% in the plane and −4.2% along its normal", "values": {"valence_offset_eV": -3.8, "conduction_offset_eV": 0.92, "work_of_separation_J_per_m2": 1.68, "shortest_distance_across_A": 2.25, "interface_dipole_eV": 0.43, "alignment": "straddling (type I), with the lower conduction edge in SrCaSi and the higher valence edge in SrCaSi"}, "standard_errors": {"valence_offset_eV": 0.09, "conduction_offset_eV": 0.09, "interface_dipole_eV": 0.09}, "definitions": {"valence_offset_eV": "The film's valence edge less the substrate's.", "conduction_offset_eV": "The film's conduction edge less the substrate's.", "work_of_separation_J_per_m2": "The energy to part the interface into two relaxed slabs, with the film still strained.", "shortest_distance_across_A": "The shortest distance between an atom of the substrate and one of the film.", "interface_dipole_eV": "How far joining raises the film's levels against the substrate's, from where a common vacuum level puts them.", "standard_errors": "Rough allowances for tied endings, a field in a slab, charge in r²SCAN's bands or a semimetal's gap on the k-mesh. They aren't statistical, and leave out the method's own error."}, "search": ["the learned potential PET-MAD, with D3's dispersion, relaxed 32 placings, and has a work of separation of 1.83 J/m² for this one", "SrCaSi ends, before relaxing and in one cell of its face, in Sr, CaSi at 0.8 Å, CaSi at 2.5 Å", "SiC₂N₄ ends, before relaxing and in one cell of its face, in SiN, N₃ at 0.8 Å, C₄ at 1.2 Å, N₃ at 1.6 Å"], "other_endings": [], "bonding": "shortest distance across 2.25 Å (Si–Si, the film's atom first); contacts within 1.17 times their covalent radii and 0.7 Å of both atoms' shortest: Si–Si 1.3 per nm² at 2.25 Å, N–Ca 3.8 per nm² at 2.37–2.73 Å, N–Sr 3.8 per nm² at 2.60–2.98 Å, C–Sr 1.3 per nm² at 2.84 Å, Si–Ca 1.3 per nm² at 3.27 Å", "structure": {"cell_A": [[4.911, 8.066, 0.0], [-4.911, 8.066, 0.0], [0.0, 0.0, 51.84]], "symbols": "Sr Si Ca Ca Si Sr Sr Si Ca Ca Si Sr Sr Si Ca Ca Si Sr Sr Si Ca Ca Si Sr Sr Si Ca Ca Si Sr Sr Si Ca Ca Si Sr Sr Si Ca Ca Si Sr Sr Si Ca Ca Si Sr Sr Si Ca Ca Si Sr Sr Si Ca Ca Si Sr N Si N N N C C C C N N N Si N N Si N N N C C C C N N N Si N N Si N N N C C C C N N N Si N N Si N N N C C C C N N N Si N N Si N N N C C C C N N N Si N", "substrate_atoms": 60, "positions_from_the_learned_potential_A": [[-1.23, 11.8, 6.7], [-3.68, 10.04, 7.51], [1.22, 7.08, 7.52], [-1.23, 9.2, 8.97], [3.68, 6.14, 9.13], [1.23, 3.94, 9.91], [1.23, 7.95, 11.19], [-1.23, 10.22, 11.86], [-1.23, 13.29, 12.15], [1.23, 2.84, 13.5], [1.23, 5.91, 13.79], [-1.23, 8.24, 14.46], [-1.23, 12.27, 15.75], [-3.68, 9.95, 16.41], [1.23, 6.87, 16.71], [-1.23, 9.26, 18.05], [3.68, 6.19, 18.35], [1.23, 3.86, 19.01], [1.23, 7.89, 20.3], [-1.23, 10.22, 20.97], [-1.23, 13.29, 21.26], [1.23, 2.84, 22.61], [1.23, 5.91, 22.9], [-1.22, 8.23, 23.63], [-1.24, 12.12, 24.96], [-3.67, 9.97, 25.58], [1.17, 6.88, 25.8], [-1.22, 8.96, 27.44], [3.71, 6.11, 27.29], [0.97, 4.18, 28.33], [-1.23, 3.73, 6.7], [1.23, 10.04, 7.51], [-3.69, 7.08, 7.52], [3.68, 9.2, 8.97], [-1.23, 6.14, 9.13], [1.23, 12.0, 9.91], [-3.68, 7.95, 11.19], [-1.23, 2.15, 11.86], [-1.23, 5.22, 12.15], [1.23, 10.91, 13.5], [1.23, 13.98, 13.79], [3.68, 8.24, 14.46], [-1.23, 4.21, 15.75], [1.23, 9.95, 16.41], [-3.68, 6.87, 16.71], [3.68, 9.26, 18.05], [-1.23, 6.19, 18.35], [1.23, 11.93, 19.01], [-3.68, 7.89, 20.3], [-1.23, 2.15, 20.97], [-1.23, 5.22, 21.26], [1.23, 10.91, 22.61], [1.23, 13.98, 22.9], [3.68, 8.2, 23.58], [-1.21, 4.14, 24.8], [1.19, 9.94, 25.51], [-3.62, 6.9, 25.79], [3.67, 9.23, 27.18], [-1.24, 6.05, 27.15], [1.38, 12.06, 28.12], [-1.29, 7.75, 45.14], [-0.43, 13.87, 43.93], [3.99, 7.36, 43.92], [-1.56, 12.71, 44.11], [1.14, 13.51, 44.11], [-0.95, 8.31, 44.15], [4.2, 8.57, 43.86], [2.17, 4.3, 44.06], [-2.74, 4.78, 44.17], [-0.59, 1.69, 43.86], [1.06, 3.88, 44.08], [-1.72, 4.19, 44.29], [-0.45, 3.35, 43.5], [-0.57, 9.0, 43.15], [-0.59, 3.65, 41.89], [-0.57, 8.87, 41.5], [-0.77, 10.46, 40.86], [-1.87, 7.92, 40.88], [0.91, 8.24, 40.89], [-0.57, 3.58, 40.68], [-0.56, 11.63, 40.67], [-3.01, 7.61, 40.68], [1.89, 7.59, 40.68], [-0.28, 12.78, 40.42], [-4.16, 7.32, 40.41], [2.84, 6.88, 40.42], [-0.54, 14.39, 39.89], [-0.55, 3.51, 39.48], [-0.56, 14.38, 38.21], [-0.57, 3.51, 37.8], [-0.83, 5.11, 37.28], [3.04, 10.59, 37.28], [0.94, 2.92, 37.27], [-0.57, 14.33, 37.01], [-0.56, 6.25, 37.0], [1.9, 10.29, 37.01], [-3.02, 10.27, 37.01], [-0.28, 7.41, 36.75], [0.75, 10.01, 36.74], [-2.07, 9.57, 36.75], [-0.54, 9.01, 36.22], [-0.55, 14.27, 35.81], [-0.56, 9.0, 34.54], [-0.57, 14.26, 34.13], [4.08, 7.8, 33.6], [3.04, 5.21, 33.61], [0.94, 13.68, 33.6], [-0.57, 8.95, 33.34], [4.35, 8.94, 33.33], [1.9, 4.92, 33.34], [1.89, 12.96, 33.34], [-0.32, 2.04, 33.1], [0.75, 4.63, 33.1], [-2.05, 4.24, 33.03], [-0.53, 3.64, 32.6], [-0.65, 8.88, 32.13], [-0.35, 3.63, 30.86], [-0.97, 9.53, 30.65], [-0.97, 11.24, 30.54], [-2.43, 9.05, 29.86], [0.31, 9.05, 29.57], [-1.01, 3.08, 29.97], [-0.98, 12.45, 30.59], [-3.52, 8.48, 29.9], [1.37, 8.43, 29.74], [-0.97, 13.67, 30.59], [-4.63, 7.99, 29.86], [2.41, 7.85, 29.87], [3.86, 6.91, 29.43], [-1.52, 2.66, 28.96]], "relaxed_positions_A": [[-1.23, 11.8, 6.7], [-3.68, 10.04, 7.51], [1.22, 7.08, 7.52], [-1.23, 9.2, 8.97], [3.68, 6.14, 9.13], [1.23, 3.94, 9.91], [1.23, 7.95, 11.19], [-1.23, 10.22, 11.86], [-1.23, 13.29, 12.15], [1.23, 2.84, 13.5], [1.23, 5.91, 13.79], [-1.23, 8.24, 14.46], [-1.23, 12.27, 15.75], [-3.68, 9.95, 16.41], [1.23, 6.87, 16.71], [-1.23, 9.26, 18.05], [3.68, 6.19, 18.35], [1.23, 3.86, 19.01], [1.23, 7.89, 20.3], [-1.23, 10.22, 20.97], [-1.23, 13.29, 21.26], [1.23, 2.84, 22.61], [1.23, 5.91, 22.9], [-1.21, 8.23, 23.62], [-1.23, 12.1, 24.92], [-3.66, 9.99, 25.63], [1.18, 6.88, 25.78], [-1.19, 8.96, 27.41], [3.7, 6.06, 27.3], [0.96, 4.2, 28.28], [-1.23, 3.73, 6.7], [1.23, 10.04, 7.51], [-3.69, 7.08, 7.52], [3.68, 9.2, 8.97], [-1.23, 6.14, 9.13], [1.23, 12.0, 9.91], [-3.68, 7.95, 11.19], [-1.23, 2.15, 11.86], [-1.23, 5.22, 12.15], [1.23, 10.91, 13.5], [1.23, 13.98, 13.79], [3.68, 8.24, 14.46], [-1.23, 4.21, 15.75], [1.23, 9.95, 16.41], [-3.68, 6.87, 16.71], [3.68, 9.26, 18.05], [-1.23, 6.19, 18.35], [1.23, 11.93, 19.01], [-3.68, 7.89, 20.3], [-1.23, 2.15, 20.97], [-1.23, 5.22, 21.26], [1.23, 10.91, 22.61], [1.23, 13.98, 22.9], [3.67, 8.21, 23.53], [-1.22, 4.14, 24.77], [1.19, 9.93, 25.54], [-3.64, 6.93, 25.78], [3.65, 9.23, 27.15], [-1.24, 6.06, 27.13], [1.41, 12.11, 28.07], [-1.33, 7.77, 45.15], [-0.47, 13.9, 43.94], [3.95, 7.39, 43.93], [-1.59, 12.73, 44.12], [1.11, 13.53, 44.11], [-0.98, 8.33, 44.16], [4.16, 8.6, 43.87], [2.14, 4.32, 44.07], [-2.78, 4.81, 44.18], [-0.62, 1.71, 43.86], [1.03, 3.9, 44.08], [-1.76, 4.21, 44.29], [-0.49, 3.37, 43.51], [-0.6, 9.02, 43.16], [-0.63, 3.67, 41.9], [-0.61, 8.89, 41.51], [-0.8, 10.48, 40.87], [-1.9, 7.94, 40.89], [0.87, 8.26, 40.9], [-0.6, 3.6, 40.69], [-0.59, 11.65, 40.68], [-3.05, 7.63, 40.68], [1.86, 7.61, 40.69], [-0.31, 12.81, 40.42], [-4.19, 7.34, 40.41], [2.81, 6.9, 40.43], [-0.58, 14.41, 39.9], [-0.59, 3.53, 39.49], [-0.6, 14.4, 38.22], [-0.6, 3.53, 37.81], [-0.86, 5.13, 37.28], [3.01, 10.61, 37.28], [0.91, 2.94, 37.27], [-0.6, 14.35, 37.02], [-0.59, 6.27, 37.01], [1.87, 10.32, 37.01], [-3.06, 10.3, 37.02], [-0.31, 7.43, 36.75], [0.72, 10.03, 36.74], [-2.1, 9.59, 36.76], [-0.58, 9.03, 36.23], [-0.59, 14.29, 35.82], [-0.6, 9.02, 34.55], [-0.6, 14.28, 34.14], [4.05, 7.82, 33.61], [3.01, 5.23, 33.61], [0.91, 13.7, 33.6], [-0.6, 8.97, 33.35], [4.32, 8.96, 33.34], [1.87, 4.94, 33.34], [1.86, 12.98, 33.35], [-0.38, 2.07, 33.12], [0.72, 4.62, 33.14], [-2.07, 4.27, 33.08], [-0.56, 3.66, 32.58], [-0.68, 8.9, 32.14], [-0.41, 3.69, 30.88], [-0.96, 9.53, 30.62], [-0.98, 11.23, 30.56], [-2.4, 9.01, 29.86], [0.35, 9.05, 29.6], [-1.03, 3.11, 29.98], [-0.98, 12.45, 30.6], [-3.5, 8.42, 29.89], [1.41, 8.42, 29.77], [-0.96, 13.66, 30.61], [-4.59, 7.92, 29.85], [2.46, 7.86, 29.88], [3.87, 6.86, 29.39], [-1.5, 2.66, 28.96]], "largest_force_eV_per_A": 0.079}, "notes_on_the_results": {"warnings": ["The slab of SiC₂N₄ carries a field, by which its levels are put 0.63 eV lower at the interface than in its middle. The values are less sure for that.", "In the slab of SiC₂N₄, the elements' potentials have shifted from the bulk's by amounts that differ by 0.27 eV, and their mean places its edges.", "Alone, the slab of SiC₂N₄ has states deep in its gap, as a face that isn't fully reconstructed does. Its bare levels, the dipole and the work may therefore be far from a real surface's, and so may the line-up where the crystals hardly bond.", "The joined cell has next to no gap in r²SCAN, so the offsets depend on how the states there are filled.", "The joined cell has rearranged, moving an atom of N in SiC₂N₄ by 1.6 Å, and another search could end elsewhere.", "Alone, the slab of SiC₂N₄ has rearranged, moving an atom of N by 2.7 Å. Its bare levels are that slab's, and the work is measured against it."]}, "run_times": ["structure search with the learned potential PET-MAD and D3 (130 atoms): 842 s on 16 vCPUs (AMD EPYC).", "r²SCAN+rVV10 potentials and edges of a bulk crystal in our DFT code, 2 runs (12 to 14 atoms): 5 to 6 s each on 16 vCPUs (AMD EPYC).", "HSE06 band edges of a bulk crystal in our DFT code, 2 runs (12 to 14 atoms): 7 to 9 s each on 16 vCPUs (AMD EPYC).", "r²SCAN+rVV10 relaxation of a slab in our DFT code, 3 runs (60 to 130 atoms): 33 to 249 s each on 16 vCPUs (AMD EPYC).", "r²SCAN+rVV10 single point of a slab in our DFT code, 3 runs (60 to 130 atoms): 35 to 243 s each on 16 vCPUs (AMD EPYC)."]}